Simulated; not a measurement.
{"formula": "Fr2SbBr6", "space_group": "Fm-3m", "property": "relaxed structure and formation energy", "method": {"name": "r²SCAN+rVV10", "program": "dft", "known_error": "On compounds with a large volume per atom in our tests, it missed measured formation enthalpies by 0.06 eV per atom and volumes by 1.7% on average."}, "notes": ["A learned potential took the relaxation's first steps, and DFT finished it. No distortion of lower symmetry was looked for, except any that an order of spins or orbitals brings, so the crystal may be unstable against one.", "The values with spin–orbit coupling rest on a further run, with no atom moved. All the others leave it out.", "The hull is built from a list of measured and predicted phases of these elements, in the same method. Most of those were relaxed by a learned potential and then loosely by DFT, which in a few left the potential's cell as it was.", "The states at the Fermi level are averaged over about 0.1 eV.", "Our list of phases has no other structure of this formula, so none was compared.", "Nearly all the compounds of Fr from which the hull is built are copies of like elements' compounds, so a missing competing phase is likelier than usual.", "Francium has no stable isotope, so this crystal is radioactive."], "caution": "Some of these results are doubtful; see the notes after them.", "values": {"formation_energy_eV_per_atom": -1.299, "energy_above_hull_meV_per_atom": 0, "band_gap_eV": 0.0, "states_at_fermi_level_per_eV_per_atom": 0.41, "unenhanced_sommerfeld_coefficient_mJ_per_K2_per_mol_of_atoms": 0.96, "density_g_per_cm3": 5.4, "volume_Å3_per_atom": 35.81, "magnetic_order": "none", "kind_of_order_is_decided_in_this_method": false, "list_of_orders": [{"order": "no moments", "energy_meV_per_magnetic_atom": 0}, {"order": "parallel spins", "energy_meV_per_magnetic_atom": 0.9}], "formation_energy_with_spin_orbit_eV_per_atom": -1.295, "band_gap_with_spin_orbit_eV": 0.0, "states_at_fermi_level_with_spin_orbit_per_eV_per_atom": 0.42, "dimensions_of_bonding": 3, "is_polar": false, "nearest_neighbours_Å": {"Sb–Br": 2.7, "Fr–Br": 3.85}, "neighbours": {"Fr": "12 Br at 3.85 Å [FrBr₁₂ cuboctahedron]", "Sb": "6 Br at 2.70 Å [SbBr₆ octahedron]", "Br": "1 Sb at 2.70 Å and 4 Fr at 3.85 Å"}, "lowest_mixture_of_other_formulas": [{"formula": "Fr3Sb2Br9", "space_group": "P-3m1", "share_of_atoms": 0.778, "formation_energy_eV_per_atom": -1.33, "structure_is_by_analogy": true}, {"formula": "FrBr3", "space_group": "Pnma", "share_of_atoms": 0.222, "formation_energy_eV_per_atom": -1.066, "structure_is_by_analogy": true}], "energy_above_that_mixture_meV_per_atom": -28}, "structure": {"cell": {"a": 10.884}, "sites": [["Fr", "8c", 0.25, 0.25, 0.25], ["Sb", "4a", 0, 0, 0], ["Br", "24e", 0.2477, 0, 0]], "relaxed_in": "r²SCAN+rVV10", "before_relaxation": {"source": "a guess, made by putting other elements into another crystal's structure, with its cell estimated from like compounds, by learned potentials and a fit to DFT's volumes", "space_group": "Fm-3m", "cell": {"a": 11.046}, "sites": [["Fr", "8c", 0.25, 0.25, 0.25], ["Sb", "4a", 0, 0, 0], ["Br", "24e", 0.2461, 0, 0]]}}, "notes_on_the_results": {"notes": ["The formation energy is relative to bcc Fr (a calculated form, as the solid has never been made), rhombohedral Sb and solid Br₂.", "The relaxed crystal is itself among the listed phases, one built by analogy with a form of Cs₂SbBr₆.", "The magnetic order is undecided, since the lowest states are too close to rank with confidence. One of them has a net moment of 0.3 μB per formula unit, and the values are for another.", "This is the lowest state found from four collinear starts. The list's distances and energies, per Sb or Br atom, are from rougher runs with fewer k-points, on the structure relaxed from parallel spins.", "By the formula's charges, its Sb has a partly filled s shell, so in the real crystal those ions may split into two valences and open a gap. In our tests BaBiO₃, SrBiO₃ and BiO₂ were metals with one Bi site, but had gaps in lower forms with two."]}, "run_times": {"relaxation_and_ground_state": ["The learned potential PET-MAD, first guess at the structure, which DFT may not use (9 atoms): 8 s on 4 vCPUs (AMD EPYC).", "r²SCAN+rVV10 single point, 5 runs: from 9 s to 2.4 min (both of those: 9 atoms, 4×4×4 k-mesh, spin-polarised, light settings) on 4 vCPUs (Intel Xeon), summing to 4.4 min.", "r²SCAN+rVV10 single point (18 atoms, 32 k-points, spin-polarised, light settings): 17 s on 16 vCPUs (Intel Xeon).", "r²SCAN+rVV10 relaxation (9 atoms, 5×5×5 k-mesh, 6 steps): 64 s on 4 vCPUs (Intel Xeon).", "r²SCAN+rVV10 relaxation (9 atoms, 7×7×7 k-mesh, 2 steps): 15 s on 16 vCPUs (Intel Xeon).", "r²SCAN+rVV10 single point with band energies (9 atoms, 5×5×5 k-mesh, bands at 47 k-points): 21 s on 16 vCPUs (Intel Xeon).", "r²SCAN+rVV10 single point with density of states (9 atoms, 4×4×4 k-mesh, 8×8×8 k-mesh for the density of states): 26 s on 4 vCPUs (Intel Xeon).", "r²SCAN+rVV10+SOC single point with density of states (9 atoms, 4×4×4 k-mesh, 8×8×8 k-mesh for the density of states): 75 s on 16 vCPUs (Intel Xeon).", "Together these used 58 vCPU-minutes."]}}